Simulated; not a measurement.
{"formula": "MnNbS5", "space_group": "P2_1/m", "property": "plasma frequency and Fermi velocity", "method": {"name": "r²SCAN+rVV10", "program": "The DFT code and BoltzTraP2 26.3.1", "known_error": "In our tests on 28 metals, its plasma frequencies missed the measured ones by 13% in the median and were mostly too high, most of all in the magnets Fe and FeSn, at 1.7 and 2.6 times the measured."}, "notes": ["BoltzTraP2 interpolated the bands from 1542 irreducible k-points. The sums over the Fermi surface are at 300 K, without spin–orbit coupling. The plasma frequency is Drude's, unscreened. All electrons are taken to have one mean free path λ, which isn't calculated. Correlations that make electrons heavier are left out.", "These are the figures of the magnetic order that is given, and can change much with that order.", "The remaining notes are on the crystal's structure and ground state.", "Without a U, r²SCAN+rVV10 can turn an insulating sulfide or selenide with moments into a metal, as r²SCAN did GaV₄S₈ in our tests, though most such metals had no gap in HSE06 either.", "r²SCAN+rVV10 can give a metal moments that are too large, or that the real one lacks, and can choose the wrong order."], "caution": "Some of these results are doubtful; see the notes after them.", "values": {"plasma_frequency_eV": 1.73, "rms_fermi_velocity_1e5_m_per_s": 2.32, "resistivity_times_mean_free_path_1e-16_ohm_m2": 44.3, "lowest_plasma_frequency_eV": 0.53, "highest_plasma_frequency_eV": 2.83, "resistivity_times_mean_free_path_along_best_axis_1e-16_ohm_m2": 17.3, "resistivity_times_mean_free_path_along_worst_axis_1e-16_ohm_m2": 438}, "structure": {"cell": {"a": 8.806, "b": 3.365, "c": 9.985, "beta": 114.89}, "sites": [["Mn", "2e", 0.0673, 0.25, 0.3923], ["Nb", "2e", 0.7765, 0.25, 0.8642], ["S", "2e", 0.0118, 0.25, 0.131], ["S", "2e", 0.1325, 0.25, 0.6487], ["S", "2e", 0.3408, 0.25, 1.0154], ["S", "2e", 0.4598, 0.25, 0.2414], ["S", "2e", 0.7369, 0.25, 0.5918]], "relaxed_in": "r²SCAN+rVV10", "starting_structure": "a guess, made by putting other elements into a structure that a learned potential had relaxed, and scaling its cell"}, "ground_state": {"method": "r²SCAN+rVV10", "program": "dft", "energy_above_hull_meV_per_atom": 5, "magnetic_order": "antiferromagnetic"}, "notes_on_the_results": {"notes": ["The plasma frequency is 2.83 eV along b, 0.85 at 8° from c and 0.53 at 8° from the normal to the bc plane, with a root mean square of 1.73. On their own k-mesh, these sums have 0.41 states per eV and atom at the Fermi level.", "The resistivity times λ is 17.3 × 10⁻¹⁶ Ω m² along b, 131 at 3° from c and 438 at 3° from the normal to the bc plane, with a harmonic mean of 44.3.", "Its free electrons move almost only along one direction. Such a metal often opens a gap by a Peierls distortion, which needs a larger cell or less symmetry than the relaxation allows.", "The remaining notes are on the crystal's structure and ground state.", "A non-collinear magnetic order, of which none was calculated, is likely to be lower.", "In its magnetic order, a distortion strains the crystal by up to 0.3% and shifts atoms by up to 0.03 Å, which is averaged out in the structure that is given."]}, "run_times": {"this_property": ["r²SCAN+rVV10 single point with band energies, 11 runs (28 atoms, 160 k-points, spin-polarised): from 91 s (bands at 76 k-points) to 3.2 min (bands at 386 k-points) on 16 vCPUs (AMD EPYC), summing to 27 min.", "BoltzTraP2, band interpolation and Boltzmann transport, 4 runs (28 atoms, 8 bands): from 2 s (76 irreducible k-points) to 9 s (1,542 irreducible k-points) on 4 vCPUs (Intel Xeon), summing to 16 s.", "Together these used 7.2 vCPU-hours."]}}